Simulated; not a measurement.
{"formula": "Co5PtS8", "space_group": "F-43m", "property": "band gap", "method": {"name": "HSE06, without phonons or spin–orbit coupling", "program": "dft", "known_error": "In our tests HSE06 and r²SCAN disagreed on which magnets are half-metals, as on Co₂MnSi and Co₂FeSi, and we have no test of one spin's gap against measurement."}, "notes": ["HSE06 exaggerates a metal's splitting of the spins, and can make a half-metal of one that really has no such gap, or no moments.", "The calculation keeps the crystal's symmetry, so it could miss a gap that needs orbitals or charges to order, or atoms to pair.", "Spin–orbit coupling, which is left out, can open a gap in a partly filled 4d or 5d shell.", "The remaining notes are on the crystal's structure and ground state.", "Without a U, r²SCAN can turn an insulating sulfide or selenide with moments into a metal, as r²SCAN did GaV₄S₈ in our tests, though most such metals had no gap in HSE06 either.", "r²SCAN can give a metal moments that are too large, or that the real one lacks, and can choose the wrong order."], "structure": {"cell": {"a": 9.466}, "sites": [["Co", "4a", 0, 0, 0], ["Co", "16e", 0.625, 0.625, 0.625], ["Pt", "4c", 0.25, 0.25, 0.25], ["S", "16e", 0.3897, 0.3897, 0.3897], ["S", "16e", 0.8641, 0.8641, 0.8641]], "relaxed_in": "r²SCAN", "starting_structure": "a guess, made by putting other elements into another crystal's structure, and relaxing or resizing it with learned potentials"}, "values": {"band_gap_eV": 0.0, "gap_of_one_spin_eV": 1.29}, "ground_state": {"method": "r²SCAN", "program": "dft", "energy_above_hull_meV_per_atom": 51, "band_gap_eV": 0.0, "band_gap_with_spin_orbit_eV": 0.0, "magnetic_order": "ferromagnetic"}, "notes_on_the_results": {"notes": ["It is a half-metal in HSE06: the minority spin has a gap of 1.29 eV, with the Fermi level about 0.4 eV above the gap's lower edge.", "In r²SCAN it isn't a half-metal."]}, "run_times": {"this_property": ["HSE06 single point with band energies, 2 runs (14 atoms, 4×4×4 k-mesh, bands at 2 k-points, spin-polarised): 2.1 to 2.3 min each on 16 vCPUs (AMD EPYC).", "PBEsol+U single point, 2 runs (14 atoms, 16 k-points, spin-polarised): 7 to 8 s each on 4 vCPUs (AMD EPYC).", "PBEsol+U search for the lowest filling of the orbitals (14 atoms, 16 k-points, spin-polarised, light settings): 10 s on 4 vCPUs (AMD EPYC).", "Together these used 72 vCPU-minutes."]}}